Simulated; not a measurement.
{"material": "I4₁/amd ThSiO₄(100) on Fm-3m GeTe(111)", "family": "junctions of semiconductors and insulators", "design": {"substrate": "GeTe Fm-3m", "film": "ThSiO4", "fit": 1}, "method": "One abrupt interface between two stoichiometric slabs in vacuum, at 0 K, with the film strained to the substrate. Indices are on the axes of each space group's standard setting. Each crystal was relaxed beforehand in r²SCAN+rVV10 in VASP. The learned potential PET-MAD ranked its faces and endings, and with D3 chose the arrangement, and but for magnetic metals and some other magnets set the film's thinning and inner displacements and each slab's far face, which DFT holds as they are. r²SCAN+rVV10 in our DFT code (PAW, 480 eV, dipole correction) relaxed up to 6 Å on each side of the interface, and the same atoms of each slab alone, for up to three pairs of endings. The values are those of the pair with the highest work of separation less the cost of its two cuts, which is the potential's less what the bare slabs gain in DFT. Band edges are those of the unstrained bulk crystals in HSE06, plus any spin–orbit shift from r²SCAN in VASP, lined up by the atoms' potentials in each slab's middle, and followed to the interface along any field there.", "check_against_measurements": {"summary": "The valence offsets were compared with published measurements on 103 pairs, whatever face was measured, and the conduction offsets on 40, many of them derived from measured gaps. They were 0.91 and 0.93 eV off (root mean square). Half of the valence offsets were within 0.38 eV, but 19 missed by over 1 eV, and the worst by 3.9 eV. Sorted afterwards, those with a face that is said to be made neutral by a partly filled plane, or with a warning of a field, did no better than predicting no change, and those with a gap of over 6 eV were about 1.2 eV off. The work and the dipole are unchecked. About a fifth of the library was added after this comparison: most of its magnets, ordered alloys and semimetals, every crystal of over 24 atoms, and those with Pr, Nd or a noble gas.", "properties": {"valence offset": {"bar": "missed, with a mean error in a change of 0.92 eV, against a bar of 0.35 and 1.76 for predicting no change", "least_change_taken_as_resolved": "0.95 eV"}, "conduction offset": {"bar": "missed, with a mean error in a change of 0.70 eV, against a bar of 0.35 and 1.42 for predicting no change", "least_change_taken_as_resolved": "0.95 eV"}}}, "known_limit": "Our DFT code often warns that a k-mesh, which is shifted off Γ, lacks the crystal's symmetry. For 107 bulk crystals with that warning, the HSE06 gaps were within 0.1 eV of VASP's. Its effect on the slabs is untested.", "warnings": ["Spin–orbit coupling may close or invert GeTe's gap, which these edges don't allow for, so they may be out by a few tenths of an eV.", "Nothing tests how far the two crystals would react in time, or whether this interface could be grown. Other faces, endings or oxygen contents can give very different values."], "caution": "Some of these results are doubtful; see the notes after them.", "substrate": {"formula": "GeTe", "space_group": "Fm-3m", "lattice_lengths_A": [5.945, 5.945, 5.945], "face": "(111)", "cells_in_the_ending": 2, "outer_planes_before_relaxing": "Ge, Te₂ at 1.7 Å", "on_the_relaxed_bare_face": "each element's outermost atom lies at a depth of 0.0 Å for Ge and 1.3 Å for Te", "hse06_gap_eV": 0.28, "r2scan_rvv10_gap_without_spin_orbit_coupling_eV": 0.12, "spin_orbit_coupling_included": true, "bare_ionisation_energy_eV": 4.43, "bare_electron_affinity_eV": 4.15}, "film": {"formula": "ThSiO4", "space_group": "I4_1/amd", "lattice_lengths_A": [7.125, 7.125, 6.331], "face": "(100)", "cells_in_the_ending": 1, "outer_planes_before_relaxing": "O₂, Th₂Si₂O₄ at 1.3 Å, O₂ at 2.5 Å", "on_the_relaxed_bare_face": "each element's outermost atom lies at a depth of 0.0 Å for O, 1.1 Å for Si and 1.2 Å for Th", "note": "The lattice lengths are the unstrained crystal's, and the bare levels the strained film's.", "hse06_gap_eV": 6.8, "r2scan_rvv10_gap_without_spin_orbit_coupling_eV": 5.6, "spin_orbit_coupling_included": true, "bare_ionisation_energy_eV": 8.33, "bare_electron_affinity_eV": 1.53}, "fit": "2 cells of ThSiO₄(100) on 6 of GeTe(111), with [010] along [1-21], in 91.8 Å² and 228 atoms; the film is strained by +2.2% and −0.4% in the plane and −0.1% along its normal", "values": {"valence_offset_eV": -4.56, "conduction_offset_eV": 1.97, "work_of_separation_J_per_m2": 0.42, "shortest_distance_across_A": 2.07, "interface_dipole_eV": -0.66, "alignment": "straddling (type I), with the lower conduction edge in GeTe and the higher valence edge in GeTe"}, "standard_errors": {}, "definitions": {"valence_offset_eV": "The film's valence edge less the substrate's.", "conduction_offset_eV": "The film's conduction edge less the substrate's.", "work_of_separation_J_per_m2": "The energy to part the interface into two relaxed slabs, with the film still strained.", "shortest_distance_across_A": "The shortest distance between an atom of the substrate and one of the film.", "interface_dipole_eV": "How far joining raises the film's levels against the substrate's, from where a common vacuum level puts them."}, "search": ["the learned potential PET-MAD, with D3's dispersion, relaxed 32 placings, and has a work of separation of 0.51 J/m² for this one", "GeTe(111) is made neutral by a partly filled outer plane, and ends, before relaxing and in 2 cells of its face, in Ge, Te₂ at 1.7 Å", "ThSiO₄ ends, before relaxing and in one cell of its face, in O₂, Th₂Si₂O₄ at 1.3 Å, O₂ at 2.5 Å"], "other_endings": [], "bonding": "shortest distance across 2.07 Å (O–Ge, the film's atom first); contacts within 1.17 times their covalent radii and 0.7 Å of both atoms' shortest: O–Ge 2.2 per nm² at 2.07–2.16 Å, Th–Ge 1.1 per nm² at 3.27 Å", "structure": {"cell_A": [[0.0, 7.281, 0.0], [-12.611, 0.0, 0.0], [0.0, 0.0, 60.48]], "symbols": "Ge Te Te Ge Ge Te Te Ge Ge Te Te Ge Ge Te Te Ge Ge Te Te Ge Ge Te Te Ge Ge Te Te Ge Ge Te Te Ge Ge Te Te Ge Ge Te Te Ge Ge Te Te Ge Ge Te Te Ge Ge Te Te Ge Ge Te Te Ge Ge Te Te Ge Ge Te Te Ge Ge Te Te Ge Ge Te Te Ge Ge Te Te Ge Ge Te Te Ge Ge Te Te Ge O O Th Th Si Si O O O O O O O O Th Th Si Si O O O O O O O O Th Th Si Si O O O O O O O O Th Th Si Si O O O O O O O O Th Th Si Si O O O O O O O O Th Th Si Si O O O O O O O O Th Th Si Si O O O O O O O O Th Th Si Si O O O O O O O O Th Th Si Si O O O O O O O O Th Th Si Si O O O O O O O O Th Th Si Si O O O O O O O O Th Th Si Si O O O O O O", "substrate_atoms": 84, "positions_from_the_learned_potential_A": [[-6.29, 6.06, 7.53], [-8.39, 4.82, 8.9], [-6.3, 1.15, 8.92], [-8.4, 0.04, 10.45], [-6.3, 3.71, 10.97], [-6.3, 6.01, 12.52], [-8.4, 2.41, 12.43], [-6.31, 1.21, 14.2], [-4.2, 4.85, 14.2], [-8.41, 7.28, 15.92], [-6.31, 3.64, 15.92], [-8.41, 2.43, 17.63], [-6.31, 6.07, 17.63], [-6.31, 1.21, 19.35], [-4.2, 4.85, 19.35], [-6.31, 3.64, 21.07], [-8.41, 7.28, 21.07], [-8.41, 2.43, 22.78], [-6.31, 6.07, 22.78], [-8.41, 4.85, 24.5], [-6.31, 1.21, 24.5], [-6.31, 3.69, 26.17], [-8.34, 0.06, 26.2], [-6.3, 6.02, 27.64], [-8.4, 2.31, 28.18], [-8.32, 4.84, 29.91], [-6.32, 1.14, 29.76], [-6.27, 3.5, 31.02], [-2.09, 6.06, 7.53], [-4.19, 4.82, 8.9], [-2.1, 1.15, 8.92], [-4.2, 0.04, 10.45], [-2.1, 3.71, 10.97], [-2.1, 6.01, 12.52], [-4.2, 2.41, 12.43], [-2.1, 1.21, 14.2], [-0.0, 4.85, 14.2], [-4.2, 7.28, 15.92], [-2.1, 3.64, 15.92], [-4.2, 2.43, 17.63], [-2.1, 6.07, 17.63], [-2.1, 1.21, 19.35], [-0.0, 4.85, 19.35], [-2.1, 3.64, 21.07], [-4.2, 7.28, 21.07], [-4.2, 2.43, 22.78], [-2.1, 6.07, 22.78], [-4.2, 4.85, 24.5], [-2.1, 1.21, 24.5], [-2.14, 3.69, 26.18], [-4.28, 0.04, 26.21], [-1.96, 5.95, 27.83], [-4.19, 2.33, 28.17], [-4.31, 4.86, 29.77], [-2.13, 1.27, 29.77], [-2.29, 3.62, 31.18], [-10.49, 6.06, 7.53], [-12.6, 4.82, 8.9], [-10.5, 1.15, 8.92], [-12.6, 0.04, 10.45], [-10.5, 3.71, 10.97], [-10.51, 6.01, 12.52], [-12.61, 2.41, 12.43], [-10.51, 1.21, 14.2], [-8.41, 4.85, 14.2], [0.0, 7.28, 15.92], [-10.51, 3.64, 15.92], [0.0, 2.43, 17.63], [-10.51, 6.07, 17.63], [-10.51, 1.21, 19.35], [-8.41, 4.85, 19.35], [-10.51, 3.64, 21.07], [0.0, 7.28, 21.07], [0.0, 2.43, 22.78], [-10.51, 6.07, 22.78], [0.0, 4.85, 24.5], [-10.51, 1.21, 24.5], [-10.49, 3.69, 26.17], [-12.61, 7.26, 26.24], [-10.66, 5.93, 27.8], [-12.61, 2.47, 28.34], [-12.59, 5.06, 29.63], [-10.49, 1.26, 29.8], [-10.34, 3.56, 31.21], [-5.82, 2.83, 52.95], [-6.53, 6.46, 52.95], [-2.12, 6.46, 51.76], [-3.92, 2.82, 51.76], [-6.98, 2.82, 51.84], [-5.36, 6.46, 51.84], [-1.75, 1.57, 51.86], [-4.28, 0.44, 51.86], [-1.75, 4.08, 51.86], [-4.28, 5.21, 51.86], [-6.35, 6.47, 50.49], [-5.98, 2.83, 50.49], [-2.74, 6.47, 49.51], [-3.29, 2.82, 49.51], [-5.4, 2.82, 48.24], [-0.63, 6.46, 48.24], [-3.81, 6.47, 48.26], [-2.22, 2.82, 48.26], [-4.84, 5.19, 48.25], [-1.19, 4.1, 48.25], [-4.84, 0.46, 48.24], [-1.19, 1.55, 48.25], [-3.27, 2.82, 47.0], [-2.76, 6.47, 47.0], [-5.92, 2.83, 45.96], [-6.42, 6.46, 45.96], [-2.23, 6.47, 44.7], [-3.81, 2.83, 44.7], [-0.67, 2.83, 44.7], [-5.37, 6.47, 44.7], [-1.7, 1.55, 44.7], [-4.34, 0.46, 44.7], [-1.7, 4.11, 44.69], [-4.33, 5.19, 44.7], [-6.42, 6.47, 43.44], [-5.92, 2.83, 43.44], [-2.77, 6.47, 42.4], [-3.27, 2.82, 42.4], [-5.38, 2.83, 41.14], [-0.65, 6.47, 41.14], [-3.82, 6.47, 41.14], [-2.21, 2.83, 41.14], [-4.85, 5.19, 41.14], [-1.19, 4.1, 41.14], [-4.85, 0.46, 41.14], [-1.18, 1.55, 41.14], [-3.27, 2.82, 39.88], [-2.76, 6.47, 39.88], [-5.92, 2.83, 38.84], [-6.42, 6.46, 38.84], [-2.24, 6.47, 37.6], [-3.8, 2.82, 37.62], [-0.66, 2.82, 37.58], [-5.37, 6.47, 37.58], [-1.69, 1.55, 37.58], [-4.34, 0.46, 37.59], [-1.69, 4.09, 37.57], [-4.34, 5.19, 37.58], [-6.44, 6.48, 36.31], [-5.89, 2.83, 36.33], [-2.8, 6.5, 35.32], [-3.24, 2.77, 35.31], [-5.31, 2.84, 34.08], [-0.73, 6.44, 34.07], [-3.8, 6.46, 33.98], [-2.15, 2.81, 34.1], [-4.87, 5.2, 34.0], [-1.1, 4.06, 34.13], [-4.86, 0.45, 33.93], [-1.1, 1.56, 34.02], [-3.21, 2.9, 32.84], [-2.64, 6.4, 32.86], [-12.12, 2.83, 52.95], [-0.22, 6.46, 52.95], [-8.42, 6.46, 51.76], [-10.23, 2.82, 51.76], [-0.68, 2.82, 51.84], [-11.66, 6.46, 51.84], [-8.06, 1.57, 51.86], [-10.59, 0.44, 51.86], [-8.06, 4.08, 51.86], [-10.59, 5.21, 51.86], [-0.05, 6.47, 50.49], [-12.29, 2.83, 50.49], [-9.04, 6.47, 49.51], [-9.6, 2.82, 49.51], [-11.71, 2.82, 48.24], [-6.94, 6.46, 48.24], [-10.11, 6.47, 48.26], [-8.53, 2.82, 48.26], [-11.14, 5.19, 48.25], [-7.5, 4.1, 48.25], [-11.14, 0.46, 48.24], [-7.5, 1.55, 48.25], [-9.57, 2.82, 47.0], [-9.07, 6.47, 47.0], [-12.23, 2.83, 45.96], [-0.11, 6.46, 45.96], [-8.53, 6.47, 44.7], [-10.11, 2.83, 44.7], [-6.97, 2.83, 44.7], [-11.67, 6.47, 44.7], [-8.0, 1.55, 44.7], [-10.64, 0.46, 44.7], [-8.0, 4.11, 44.69], [-10.64, 5.19, 44.7], [-0.11, 6.47, 43.44], [-12.22, 2.83, 43.44], [-9.07, 6.47, 42.4], [-9.57, 2.82, 42.4], [-11.69, 2.83, 41.14], [-6.96, 6.47, 41.14], [-10.12, 6.47, 41.14], [-8.52, 2.83, 41.14], [-11.15, 5.19, 41.14], [-7.49, 4.1, 41.14], [-11.15, 0.46, 41.14], [-7.49, 1.55, 41.14], [-9.57, 2.82, 39.88], [-9.07, 6.47, 39.88], [-12.23, 2.83, 38.84], [-0.11, 6.46, 38.84], [-8.55, 6.47, 37.6], [-10.1, 2.82, 37.63], [-6.97, 2.83, 37.58], [-11.68, 6.46, 37.58], [-8.0, 1.56, 37.58], [-10.65, 0.46, 37.6], [-8.0, 4.1, 37.58], [-10.65, 5.19, 37.58], [-0.13, 6.48, 36.31], [-12.2, 2.81, 36.33], [-9.1, 6.51, 35.34], [-9.55, 2.79, 35.32], [-11.61, 2.81, 34.11], [-7.03, 6.47, 34.06], [-10.11, 6.47, 34.02], [-8.44, 2.83, 34.1], [-11.17, 5.19, 34.04], [-7.42, 4.1, 34.16], [-11.19, 0.45, 33.96], [-7.39, 1.57, 34.07], [-9.47, 2.81, 32.84], [-8.97, 6.44, 32.88]], "relaxed_positions_A": [[-6.29, 6.06, 7.53], [-8.39, 4.82, 8.9], [-6.3, 1.15, 8.92], [-8.4, 0.04, 10.45], [-6.3, 3.71, 10.97], [-6.3, 6.01, 12.52], [-8.4, 2.41, 12.43], [-6.31, 1.21, 14.2], [-4.2, 4.85, 14.2], [-8.41, 7.28, 15.92], [-6.31, 3.64, 15.92], [-8.41, 2.43, 17.63], [-6.31, 6.07, 17.63], [-6.31, 1.21, 19.35], [-4.2, 4.85, 19.35], [-6.31, 3.64, 21.07], [-8.41, 7.28, 21.07], [-8.41, 2.43, 22.78], [-6.31, 6.07, 22.78], [-8.41, 4.85, 24.5], [-6.31, 1.21, 24.5], [-6.32, 3.66, 26.2], [-8.37, 0.05, 26.23], [-6.29, 6.04, 27.64], [-8.42, 2.31, 28.14], [-8.38, 4.83, 29.82], [-6.31, 1.14, 29.75], [-6.29, 3.52, 30.94], [-2.09, 6.06, 7.53], [-4.19, 4.82, 8.9], [-2.1, 1.15, 8.92], [-4.2, 0.04, 10.45], [-2.1, 3.71, 10.97], [-2.1, 6.01, 12.52], [-4.2, 2.41, 12.43], [-2.1, 1.21, 14.2], [0.0, 4.85, 14.2], [-4.2, 7.28, 15.92], [-2.1, 3.64, 15.92], [-4.2, 2.43, 17.63], [-2.1, 6.07, 17.63], [-2.1, 1.21, 19.35], [0.0, 4.85, 19.35], [-2.1, 3.64, 21.07], [-4.2, 7.28, 21.07], [-4.2, 2.43, 22.78], [-2.1, 6.07, 22.78], [-4.2, 4.85, 24.5], [-2.1, 1.21, 24.5], [-2.13, 3.67, 26.2], [-4.24, 0.04, 26.23], [-1.98, 5.99, 27.76], [-4.17, 2.33, 28.15], [-4.28, 4.89, 29.76], [-2.1, 1.24, 29.74], [-2.23, 3.62, 31.07], [-10.49, 6.06, 7.53], [-12.6, 4.82, 8.9], [-10.5, 1.15, 8.92], [-12.6, 0.04, 10.45], [-10.5, 3.71, 10.97], [-10.51, 6.01, 12.52], [-12.61, 2.41, 12.43], [-10.51, 1.21, 14.2], [-8.41, 4.85, 14.2], [0.0, 7.28, 15.92], [-10.51, 3.64, 15.92], [0.0, 2.43, 17.63], [-10.51, 6.07, 17.63], [-10.51, 1.21, 19.35], [-8.41, 4.85, 19.35], [-10.51, 3.64, 21.07], [0.0, 7.28, 21.07], [0.0, 2.43, 22.78], [-10.51, 6.07, 22.78], [0.0, 4.85, 24.5], [-10.51, 1.21, 24.5], [-10.47, 3.66, 26.19], [-12.61, 7.33, 26.21], [-10.66, 5.98, 27.74], [-12.63, 2.44, 28.24], [-12.59, 5.05, 29.53], [-10.53, 1.23, 29.74], [-10.47, 3.58, 31.04], [-5.8, 2.83, 52.9], [-6.5, 6.47, 52.9], [-2.09, 6.47, 51.71], [-3.9, 2.83, 51.71], [-6.96, 2.83, 51.79], [-5.33, 6.47, 51.79], [-1.73, 1.57, 51.81], [-4.26, 0.45, 51.81], [-1.73, 4.09, 51.81], [-4.26, 5.22, 51.81], [-6.33, 6.47, 50.44], [-5.96, 2.83, 50.44], [-2.72, 6.48, 49.46], [-3.27, 2.83, 49.46], [-5.38, 2.83, 48.19], [-0.61, 6.47, 48.19], [-3.79, 6.47, 48.21], [-2.2, 2.83, 48.21], [-4.81, 5.2, 48.19], [-1.17, 4.11, 48.2], [-4.82, 0.47, 48.19], [-1.17, 1.56, 48.19], [-3.24, 2.83, 46.95], [-2.74, 6.48, 46.95], [-5.9, 2.84, 45.91], [-6.4, 6.47, 45.91], [-2.21, 6.48, 44.65], [-3.78, 2.83, 44.64], [-0.64, 2.84, 44.64], [-5.34, 6.47, 44.65], [-1.67, 1.56, 44.64], [-4.32, 0.47, 44.65], [-1.67, 4.11, 44.64], [-4.31, 5.2, 44.65], [-6.4, 6.47, 43.39], [-5.9, 2.84, 43.39], [-2.75, 6.48, 42.35], [-3.24, 2.83, 42.35], [-5.36, 2.84, 41.09], [-0.63, 6.47, 41.09], [-3.8, 6.48, 41.09], [-2.19, 2.83, 41.09], [-4.83, 5.2, 41.09], [-1.16, 4.11, 41.09], [-4.83, 0.47, 41.08], [-1.16, 1.56, 41.09], [-3.24, 2.83, 39.83], [-2.74, 6.48, 39.83], [-5.9, 2.84, 38.79], [-6.4, 6.47, 38.79], [-2.22, 6.48, 37.53], [-3.77, 2.83, 37.55], [-0.63, 2.84, 37.52], [-5.36, 6.48, 37.51], [-1.67, 1.56, 37.52], [-4.32, 0.47, 37.53], [-1.67, 4.11, 37.51], [-4.32, 5.21, 37.51], [-6.41, 6.49, 36.25], [-5.86, 2.84, 36.27], [-2.79, 6.51, 35.26], [-3.21, 2.8, 35.25], [-5.28, 2.86, 33.98], [-0.71, 6.47, 33.97], [-3.79, 6.48, 33.92], [-2.12, 2.84, 34.02], [-4.86, 5.22, 33.93], [-1.07, 4.1, 34.05], [-4.84, 0.47, 33.86], [-1.08, 1.58, 33.94], [-3.18, 2.92, 32.77], [-2.63, 6.42, 32.8], [-12.1, 2.83, 52.9], [-0.2, 6.47, 52.9], [-8.4, 6.47, 51.71], [-10.2, 2.83, 51.71], [-0.66, 2.83, 51.79], [-11.64, 6.47, 51.79], [-8.04, 1.57, 51.81], [-10.57, 0.45, 51.81], [-8.04, 4.09, 51.81], [-10.56, 5.22, 51.81], [-0.02, 6.47, 50.44], [-12.27, 2.83, 50.44], [-9.02, 6.48, 49.46], [-9.58, 2.83, 49.46], [-11.68, 2.83, 48.19], [-6.92, 6.47, 48.19], [-10.09, 6.47, 48.21], [-8.51, 2.83, 48.21], [-11.12, 5.2, 48.19], [-7.48, 4.11, 48.2], [-11.12, 0.47, 48.19], [-7.48, 1.56, 48.19], [-9.55, 2.83, 46.95], [-9.05, 6.48, 46.95], [-12.2, 2.84, 45.91], [-0.09, 6.47, 45.91], [-8.51, 6.48, 44.65], [-10.09, 2.83, 44.64], [-6.95, 2.84, 44.64], [-11.65, 6.47, 44.65], [-7.98, 1.56, 44.64], [-10.62, 0.47, 44.65], [-7.98, 4.11, 44.64], [-10.62, 5.2, 44.65], [-0.09, 6.47, 43.39], [-12.2, 2.84, 43.39], [-9.05, 6.48, 42.35], [-9.55, 2.83, 42.35], [-11.66, 2.84, 41.09], [-6.94, 6.47, 41.09], [-10.1, 6.48, 41.09], [-8.5, 2.83, 41.09], [-11.13, 5.2, 41.09], [-7.47, 4.11, 41.09], [-11.13, 0.47, 41.08], [-7.46, 1.56, 41.09], [-9.55, 2.83, 39.83], [-9.05, 6.48, 39.83], [-12.2, 2.84, 38.79], [-0.09, 6.47, 38.79], [-8.52, 6.48, 37.53], [-10.07, 2.84, 37.55], [-6.93, 2.84, 37.52], [-11.66, 6.48, 37.52], [-7.97, 1.57, 37.52], [-10.63, 0.47, 37.53], [-7.97, 4.11, 37.51], [-10.63, 5.2, 37.52], [-0.11, 6.49, 36.25], [-12.17, 2.82, 36.26], [-9.1, 6.52, 35.28], [-9.52, 2.81, 35.27], [-11.55, 2.84, 33.99], [-7.02, 6.49, 33.96], [-10.1, 6.49, 33.95], [-8.42, 2.84, 34.03], [-11.15, 5.22, 33.95], [-7.4, 4.12, 34.1], [-11.17, 0.46, 33.89], [-7.36, 1.59, 34.01], [-9.46, 2.82, 32.79], [-8.95, 6.47, 32.82]], "largest_force_eV_per_A": 0.064}, "notes_on_the_results": {"warnings": ["GeTe's bare levels, and so the dipole, are those of its partly filled plane, and may be far from a real surface's. So may the line-up, where the crystals hardly bond."]}, "run_times": ["structure search with the learned potential PET-MAD and D3 (228 atoms): 669 s on 16 vCPUs (Intel Xeon).", "r²SCAN+rVV10 potentials and edges of a bulk crystal in our DFT code, 2 runs (2 to 12 atoms): 3 to 6 s each on 16 vCPUs (AMD EPYC).", "HSE06 band edges of a bulk crystal in our DFT code, 2 runs (2 to 12 atoms): 5 to 11 s each on 16 vCPUs (AMD EPYC).", "r²SCAN+rVV10 relaxation of a slab in our DFT code, 3 runs (84 to 228 atoms): 89 to 1,542 s each on 16 vCPUs (AMD EPYC).", "r²SCAN+rVV10 single point of a slab in our DFT code, 3 runs (84 to 228 atoms): 73 to 721 s each on 16 vCPUs (AMD EPYC, Intel Xeon)."]}